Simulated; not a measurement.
{"series": "The slip by 1/3[1 1 -2 0] on (0 0 0 1) in MAX-phase crystals", "what_changes": "the crystal", "about": "These values are gathered from the members' own records, and the series may have further members that aren't given here. A pair of members is compared in the methods that have both. The methods disagree on it if two put it in opposite orders, each by more than any stated margin, and it's otherwise too close to tell if one is within that margin. Signs are counted likewise. A percentage is null where the mean size is within the margin. Agreement between methods doesn't show that they're right.", "quantities": [{"quantity": "the highest energy on the straight path, in mJ/m²", "methods_and_checks": ["r²SCAN relaxed a member in the DFT code, with plane waves and PAW, and any other functional is a single point on that structure, scaled to its own volume but for HSE06 and TASK. The energy of slip hasn't been checked against measurements."], "members": [{"member": "Ti2AlC", "r2SCAN": 1517.0, "PBEsol": 1445.0, "RPBE": 1335.0, "LDA": 1473.0}, {"member": "Ti2AlN", "r2SCAN": 1767.0, "PBEsol": 1687.0, "RPBE": 1560.0, "LDA": 1731.0}, {"member": "V2AlC", "note": "r²SCAN gave atoms moments of up to 0.25 μB, though the host isn't a magnet. It tends to overstate metals' magnetism.", "r2SCAN": 1783.0, "PBEsol": 1740.0, "RPBE": 1567.0, "LDA": 1813.0}], "agreement": {"margin": 5.0, "all methods": {"on_each_member's_sign": {"agree": 3, "disagree": 0}, "on_each_pair's_order": {"agree": 3, "disagree": 0}}, "PBEsol against r2SCAN": {"on_each_member's_sign": {"agree": 3, "disagree": 0}, "on_each_pair's_order": {"agree": 3, "disagree": 0}, "mean_difference": -65.0, "mean_absolute_difference_as_percent_of_the_mean_size": 3.8, "mean_absolute_difference_in_changes_between_members_as_percent_of_their_mean_size": 13.9}, "RPBE against r2SCAN": {"on_each_member's_sign": {"agree": 3, "disagree": 0}, "on_each_pair's_order": {"agree": 3, "disagree": 0}, "mean_difference": -202.0, "mean_absolute_difference_as_percent_of_the_mean_size": 11.9, "mean_absolute_difference_in_changes_between_members_as_percent_of_their_mean_size": 12.8}, "LDA against r2SCAN": {"on_each_member's_sign": {"agree": 3, "disagree": 0}, "on_each_pair's_order": {"agree": 3, "disagree": 0}, "mean_difference": -16.7, "mean_absolute_difference_as_percent_of_the_mean_size": 2.2, "mean_absolute_difference_in_changes_between_members_as_percent_of_their_mean_size": 27.8}}}, {"quantity": "the highest energy on the path that relaxes sideways, in mJ/m²", "methods_and_checks": ["r²SCAN relaxed a member in the DFT code, with plane waves and PAW, and any other functional is a single point on that structure, scaled to its own volume but for HSE06 and TASK. The energy of slip hasn't been checked against measurements."], "members": [{"member": "Ti2AlC", "r2SCAN": 770.0, "PBEsol": 706.0, "RPBE": 673.0, "LDA": 708.0}, {"member": "Ti2AlN", "r2SCAN": 964.0, "PBEsol": 899.0, "RPBE": 844.0, "LDA": 919.0}, {"member": "V2AlC", "note": "r²SCAN gave atoms moments of up to 0.25 μB, though the host isn't a magnet. It tends to overstate metals' magnetism.", "r2SCAN": 1079.0, "PBEsol": 1011.0, "RPBE": 927.0, "LDA": 1050.0}], "agreement": {"margin": 5.0, "all methods": {"on_each_member's_sign": {"agree": 3, "disagree": 0}, "on_each_pair's_order": {"agree": 3, "disagree": 0}}, "PBEsol against r2SCAN": {"on_each_member's_sign": {"agree": 3, "disagree": 0}, "on_each_pair's_order": {"agree": 3, "disagree": 0}, "mean_difference": -65.7, "mean_absolute_difference_as_percent_of_the_mean_size": 7.0, "mean_absolute_difference_in_changes_between_members_as_percent_of_their_mean_size": 1.3}, "RPBE against r2SCAN": {"on_each_member's_sign": {"agree": 3, "disagree": 0}, "on_each_pair's_order": {"agree": 3, "disagree": 0}, "mean_difference": -123.0, "mean_absolute_difference_as_percent_of_the_mean_size": 13.1, "mean_absolute_difference_in_changes_between_members_as_percent_of_their_mean_size": 17.8}, "LDA against r2SCAN": {"on_each_member's_sign": {"agree": 3, "disagree": 0}, "on_each_pair's_order": {"agree": 3, "disagree": 0}, "mean_difference": -45.3, "mean_absolute_difference_as_percent_of_the_mean_size": 4.8, "mean_absolute_difference_in_changes_between_members_as_percent_of_their_mean_size": 10.7}}}]}